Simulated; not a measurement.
{"formula": "CaGdAl3O7", "space_group": "P2_1", "property": "band gap", "method": {"name": "HSE06, without phonons or spin–orbit coupling", "program": "dft", "known_error": "In our tests on crystals other than halides to which it gave 4 to 6 eV, HSE06 missed 14 measured band gaps by 0.4 eV on average, nearly always too narrow, and 28 edges of absorption by as much, either way."}, "notes": ["The least direct gap is taken within one spin.", "HSE06's band edges were sought on its k-mesh, at points where the ground state's bands lie at or near their edges, and where its own levels pointed to a narrower gap. So a place that symmetry doesn't fix is usually taken from those bands, and is only rough.", "HSE06 with spin–orbit coupling isn't set up here for magnets.", "Coordinates of k are in the reciprocal axes of the conventional cell.", "The remaining notes are on the crystal's structure and ground state.", "r²SCAN can choose the wrong magnetic order, or give one to a crystal that really has none."], "caution": "The crystal's structure or ground state is in some doubt; see the notes after the results.", "structure": {"cell": {"a": 5.071, "b": 7.703, "c": 7.719, "beta": 89.57}, "sites": [["Ca", "2a", 0.0223, 0, 0.4199], ["Gd", "2a", 0.0056, 0.6815, 0.0943], ["Al", "2a", 0.4553, 0.4851, 0.8943], ["Al", "2a", 0.4626, 0.1971, 0.607], ["Al", "2a", 0.4981, 0.3401, 0.2416], ["O", "2a", 0.1971, 0.698, 0.3761], ["O", "2a", 0.2036, 0.9814, 0.0981], ["O", "2a", 0.2806, 0.4202, 0.0839], ["O", "2a", 0.3017, 0.007, 0.679], ["O", "2a", 0.3041, 0.6869, 0.8645], ["O", "2a", 0.3102, 0.3511, 0.741], ["O", "2a", 0.3222, 0.2354, 0.4053]], "relaxed_in": "r²SCAN", "starting_structure": "a guess, made by putting other elements into another crystal's structure, and relaxing or resizing it with learned potentials"}, "values": {"band_gap_eV": 5.86, "gap_type": "indirect", "valence_top_at": "near k = (0.5, 0.42, 0.49)", "conduction_bottom_at": "Γ", "least_direct_gap_eV": 6.07, "least_direct_gap_at": "Γ", "band_gap_with_spin_orbit_eV": null}, "ground_state": {"method": "r²SCAN", "program": "dft", "energy_above_hull_meV_per_atom": 17, "band_gap_eV": 4.82, "magnetic_order": "ferromagnetic", "kind_of_order_is_decided_in_this_method": false}, "notes_on_the_results": {"notes": ["Both edges belong to the majority spin.", "The remaining notes are on the crystal's structure and ground state.", "The magnetic order is undecided, since the lowest states are too close to rank with confidence.", "The gap depends on the order: in r²SCAN and on the same k-points, another state, with opposed spins and no net moment, has a gap that is 0.08 eV wider."]}, "run_times": {"this_property": ["HSE06 single point with band energies (24 atoms, 16 k-points, bands at 4 k-points, spin-polarised): 2.1 min on 16 vCPUs (Intel Xeon)."]}}